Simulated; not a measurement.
{"formula": "PdPt2B", "space_group": "Cmcm", "property": "plasma frequency and Fermi velocity", "method": {"name": "r²SCAN", "program": "The DFT code and BoltzTraP2 26.3.1", "known_error": "In our tests on 28 metals, its plasma frequencies missed the measured ones by 13% in the median and were mostly too high, most of all in the magnets Fe and FeSn, at 1.7 and 2.6 times the measured."}, "notes": ["BoltzTraP2 interpolated the bands from 2240 irreducible k-points. The sums over the Fermi surface are at 300 K, without spin–orbit coupling. The plasma frequency is Drude's, unscreened. All electrons are taken to have one mean free path λ, which isn't calculated. Correlations that make electrons heavier are left out."], "caution": "The crystal's structure or ground state is in some doubt; see the notes after the results.", "values": {"plasma_frequency_eV": 4.95, "rms_fermi_velocity_1e5_m_per_s": 5.4, "resistivity_times_mean_free_path_1e-16_ohm_m2": 11.9, "lowest_plasma_frequency_eV": 4.49, "highest_plasma_frequency_eV": 5.7, "resistivity_times_mean_free_path_along_best_axis_1e-16_ohm_m2": 9.28, "resistivity_times_mean_free_path_along_worst_axis_1e-16_ohm_m2": 13.9}, "structure": {"cell": {"a": 3.36, "b": 11.625, "c": 5.477}, "sites": [["Pd", "4c", 0, 0.002, 0.25], ["Pt", "8f", 0, 0.3452, -0.0016], ["B", "4c", 0, 0.8069, 0.25]], "relaxed_in": "r²SCAN", "starting_structure": "a guess, made by putting other elements into another crystal's structure, and relaxing or resizing it with learned potentials"}, "ground_state": {"method": "r²SCAN", "program": "dft", "energy_above_hull_meV_per_atom": 6, "magnetic_order": "none"}, "notes_on_the_results": {"notes": ["The plasma frequency is 5.70 eV along c, 4.57 along b and 4.49 along a, with a root mean square of 4.95. On their own k-mesh, these sums have 0.43 states per eV and atom at the Fermi level.", "The resistivity times λ is 9.28 × 10⁻¹⁶ Ω m² along c, 13.7 along a and 13.9 along b, with a harmonic mean of 11.9.", "The remaining notes are on the crystal's structure and ground state.", "Learned potentials relaxed some other structures of this formula and put them higher, and DFT didn't calculate them, so one may still be lower."]}, "run_times": {"this_property": ["r²SCAN single point with band energies (8 atoms, 525 k-points, bands at 136 k-points): 19 s on 4 vCPUs (AMD EPYC).", "r²SCAN single point with band energies, 7 runs (8 atoms, 525 k-points): from 11 s (bands at 333 k-points) to 18 s (bands at 1,120 k-points) on 16 vCPUs (AMD EPYC), summing to 1.7 min.", "BoltzTraP2, band interpolation and Boltzmann transport, 4 runs (8 atoms): from 6 s (5 bands, 136 irreducible k-points) to 31 s (6 bands, 2,240 irreducible k-points) on 4 vCPUs (AMD EPYC), summing to 55 s.", "Together these used 32 vCPU-minutes."]}}